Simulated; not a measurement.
{"series": "On NiCl₂(10-14) with one added NiCl₂ unit, one Ni atom takes one CO after another", "what_changes": "their number", "about": "These values are gathered from the members' own records, and the series may have further members that aren't given here. A pair of members is compared in the methods that have both. The methods disagree on it if two put it in opposite orders, each by more than any stated margin, and it's otherwise too close to tell if one is within that margin. Signs are counted likewise. A percentage is null where the mean size is within the margin. Agreement between methods doesn't show that they're right.", "quantities": [{"quantity": "the energy to take up the last ligand, in eV", "methods_and_checks": ["A model of a step in thermal atomic layer etching. Materials and reagents are varied systematically, so this pair needn't be a known or workable etch. Each value is the energy of its equation's right side less the left, so a large positive one is a very unfavourable step. What isn't in square brackets is a gas. Each gas is the one written molecule, though some would condense or form dimers, as those of Al and Ga do strongly. Plane-wave PAW DFT, with no zero-point terms. Learned potentials proposed the structures, r²SCAN+rVV10 converged them, and any other method is a single point on those. RPBE has no dispersion term, so can put a state that dispersion binds, as it does a large adsorbed molecule, far too high. This sort of step hasn't been checked against measurements on surfaces. With two or more ligands on the atom, one search alone can miss a far lower form. "], "members": [{"member": "1", "note": "[surface] + CO → [Ni with 1 CO]. It starts from a rebuilt surface, 0.07 eV below the prepared one in r²SCAN+rVV10, in which the Ni atom has moved 2.9 Å and has 4 Cl as neighbours. In r²SCAN+rVV10 another spin of the surface lies within 0.3 eV, which the other methods didn't calculate and may prefer. With 1 CO, the Ni atom has moved 3.8 Å from its place in the rebuilt surface. RPBE and rev-vdW-DF2 are less sure here.", "r²SCAN+rVV10": -1.11, "HSE06-D3(BJ)": -0.86, "rev-vdW-DF2": -1.24}, {"member": "2", "note": "[Ni with 1 CO] + CO → [Ni with 2 CO]. It starts from a rebuilt surface, 0.07 eV below the prepared one in r²SCAN+rVV10, in which the Ni atom has moved 2.9 Å and has 4 Cl as neighbours. In r²SCAN+rVV10 another spin of the surface lies within 0.3 eV, which the other methods didn't calculate and may prefer. With 1 CO, the Ni atom has moved 3.8 Å from its place in the rebuilt surface. With 2 CO, a form with a ligand on a neighbouring atom may lie lower. With 2 CO, the Ni atom has moved 3.9 Å from its place in the rebuilt surface. The Ni ion's spin changes, on which methods differ much. RPBE and rev-vdW-DF2 are less sure here.", "r²SCAN+rVV10": -0.82, "HSE06-D3(BJ)": -0.34, "rev-vdW-DF2": -1.23, "RPBE": -0.62}]}, {"quantity": "the energy for the atom to leave with its ligands, in eV", "methods_and_checks": ["A model of a step in thermal atomic layer etching. Materials and reagents are varied systematically, so this pair needn't be a known or workable etch. Each value is the energy of its equation's right side less the left, so a large positive one is a very unfavourable step. What isn't in square brackets is a gas. Each gas is the one written molecule, though some would condense or form dimers, as those of Al and Ga do strongly. Plane-wave PAW DFT, with no zero-point terms. Learned potentials proposed the structures, r²SCAN+rVV10 converged them, and any other method is a single point on those. RPBE has no dispersion term, so can put a state that dispersion binds, as it does a large adsorbed molecule, far too high. This sort of step hasn't been checked against measurements on surfaces. With two or more ligands on the atom, one search alone can miss a far lower form. "], "members": [{"member": "1", "note": "[Ni with 1 CO] → [vacancy] + NiCl₂(CO). It starts from a rebuilt surface, 0.07 eV below the prepared one in r²SCAN+rVV10, in which the Ni atom has moved 2.9 Å and has 4 Cl as neighbours. In r²SCAN+rVV10 another spin of the surface lies within 0.3 eV, which the other methods didn't calculate and may prefer. With 1 CO, the Ni atom has moved 3.8 Å from its place in the rebuilt surface. In r²SCAN+rVV10 another spin of NiCl₂(CO) lies within 0.3 eV, which the other methods didn't calculate and may prefer. RPBE and rev-vdW-DF2 are less sure here.", "r²SCAN+rVV10": 1.77, "HSE06-D3(BJ)": 1.73, "rev-vdW-DF2": 1.42, "RPBE": 0.27}, {"member": "2", "note": "[Ni with 2 CO] → [vacancy] + NiCl₂(CO)₂. It starts from a rebuilt surface, 0.07 eV below the prepared one in r²SCAN+rVV10, in which the Ni atom has moved 2.9 Å and has 4 Cl as neighbours. With 2 CO, a form with a ligand on a neighbouring atom may lie lower. With 2 CO, the Ni atom has moved 3.9 Å from its place in the rebuilt surface. RPBE and rev-vdW-DF2 are less sure here.", "r²SCAN+rVV10": 1.43, "HSE06-D3(BJ)": 1.2, "rev-vdW-DF2": 1.2, "RPBE": -0.12}], "agreement": {"margin": 0.03, "all methods but RPBE": {"on_each_member's_sign": {"agree": 2, "disagree": 0}, "on_each_pair's_order": {"agree": 1, "disagree": 0}}, "all methods": {"on_each_member's_sign": {"agree": 1, "disagree": 1}, "on_each_pair's_order": {"agree": 1, "disagree": 0}}, "HSE06-D3(BJ) against r²SCAN+rVV10": {"on_each_member's_sign": {"agree": 2, "disagree": 0}, "on_each_pair's_order": {"agree": 1, "disagree": 0}, "mean_difference": -0.135, "mean_absolute_difference_as_percent_of_the_mean_size": 8.4, "mean_absolute_difference_in_changes_between_members_as_percent_of_their_mean_size": 55.9}, "rev-vdW-DF2 against r²SCAN+rVV10": {"on_each_member's_sign": {"agree": 2, "disagree": 0}, "on_each_pair's_order": {"agree": 1, "disagree": 0}, "mean_difference": -0.29, "mean_absolute_difference_as_percent_of_the_mean_size": 18.1, "mean_absolute_difference_in_changes_between_members_as_percent_of_their_mean_size": 35.3}, "RPBE against r²SCAN+rVV10": {"on_each_member's_sign": {"agree": 1, "disagree": 1}, "on_each_pair's_order": {"agree": 1, "disagree": 0}, "mean_difference": -1.52, "mean_absolute_difference_as_percent_of_the_mean_size": 95.3, "mean_absolute_difference_in_changes_between_members_as_percent_of_their_mean_size": 14.7}}}, {"quantity": "the energy of the whole removal from this site, in eV", "methods_and_checks": ["A model of a step in thermal atomic layer etching. Materials and reagents are varied systematically, so this pair needn't be a known or workable etch. Each value is the energy of its equation's right side less the left, so a large positive one is a very unfavourable step. What isn't in square brackets is a gas. Each gas is the one written molecule, though some would condense or form dimers, as those of Al and Ga do strongly. Plane-wave PAW DFT, with no zero-point terms. Learned potentials proposed the structures, r²SCAN+rVV10 converged them, and any other method is a single point on those. RPBE has no dispersion term, so can put a state that dispersion binds, as it does a large adsorbed molecule, far too high. This sort of step hasn't been checked against measurements on surfaces. With two or more ligands on the atom, one search alone can miss a far lower form. "], "members": [{"member": "1", "note": "[surface] + CO → [vacancy] + NiCl₂(CO). It starts from a rebuilt surface, 0.07 eV below the prepared one in r²SCAN+rVV10, in which the Ni atom has moved 2.9 Å and has 4 Cl as neighbours. In r²SCAN+rVV10 another spin of NiCl₂(CO) lies within 0.3 eV, which the other methods didn't calculate and may prefer. RPBE and rev-vdW-DF2 are less sure here.", "r²SCAN+rVV10": 0.66, "HSE06-D3(BJ)": 0.86, "rev-vdW-DF2": 0.18, "ωB97M-V": 1.1}, {"member": "2", "note": "[surface] + 2 CO → [vacancy] + NiCl₂(CO)₂. It starts from a rebuilt surface, 0.07 eV below the prepared one in r²SCAN+rVV10, in which the Ni atom has moved 2.9 Å and has 4 Cl as neighbours. The Ni ion's spin changes, on which methods differ much. RPBE and rev-vdW-DF2 are less sure here.", "r²SCAN+rVV10": -0.49, "HSE06-D3(BJ)": 0.0, "rev-vdW-DF2": -1.27, "RPBE": -1.53, "ωB97M-V": 0.38}]}, {"quantity": "the energy of the whole removal from the bulk crystal, in eV", "methods_and_checks": ["A model of a step in thermal atomic layer etching. Materials and reagents are varied systematically, so this pair needn't be a known or workable etch. Each value is the energy of its equation's right side less the left, so a large positive one is a very unfavourable step. What isn't in square brackets is a gas. Each gas is the one written molecule, though some would condense or form dimers, as those of Al and Ga do strongly. Plane-wave PAW DFT, with no zero-point terms. Learned potentials proposed the structures, r²SCAN+rVV10 converged them, and any other method is a single point on those. RPBE has no dispersion term, so can put a state that dispersion binds, as it does a large adsorbed molecule, far too high. This sort of step hasn't been checked against measurements on surfaces. With two or more ligands on the atom, one search alone can miss a far lower form. "], "members": [{"member": "1", "note": "[Ni's share of the crystal] + CO → NiCl₂(CO). In r²SCAN+rVV10 another spin of NiCl₂(CO) lies within 0.3 eV, which the other methods didn't calculate and may prefer.", "r²SCAN+rVV10": 1.73, "HSE06-D3(BJ)": 1.98, "rev-vdW-DF2": 1.18, "RPBE": 0.24, "ωB97M-V": 2.22}, {"member": "2", "note": "[Ni's share of the crystal] + 2 CO → NiCl₂(CO)₂. The Ni ion's spin changes, on which methods differ much.", "r²SCAN+rVV10": 0.58, "HSE06-D3(BJ)": 1.12, "rev-vdW-DF2": -0.27, "RPBE": -0.77, "ωB97M-V": 1.51}], "agreement": {"margin": 0.03, "all methods but RPBE": {"on_each_member's_sign": {"agree": 1, "disagree": 1}, "on_each_pair's_order": {"agree": 1, "disagree": 0}}, "all methods": {"on_each_member's_sign": {"agree": 1, "disagree": 1}, "on_each_pair's_order": {"agree": 1, "disagree": 0}}, "HSE06-D3(BJ) against r²SCAN+rVV10": {"on_each_member's_sign": {"agree": 2, "disagree": 0}, "on_each_pair's_order": {"agree": 1, "disagree": 0}, "mean_difference": 0.395, "mean_absolute_difference_as_percent_of_the_mean_size": 34.2, "mean_absolute_difference_in_changes_between_members_as_percent_of_their_mean_size": 25.2}, "rev-vdW-DF2 against r²SCAN+rVV10": {"on_each_member's_sign": {"agree": 1, "disagree": 1}, "on_each_pair's_order": {"agree": 1, "disagree": 0}, "mean_difference": -0.7, "mean_absolute_difference_as_percent_of_the_mean_size": 60.6, "mean_absolute_difference_in_changes_between_members_as_percent_of_their_mean_size": 26.1}, "ωB97M-V against r²SCAN+rVV10": {"on_each_member's_sign": {"agree": 2, "disagree": 0}, "on_each_pair's_order": {"agree": 1, "disagree": 0}, "mean_difference": 0.71, "mean_absolute_difference_as_percent_of_the_mean_size": 61.5, "mean_absolute_difference_in_changes_between_members_as_percent_of_their_mean_size": 38.3}, "RPBE against r²SCAN+rVV10": {"on_each_member's_sign": {"agree": 1, "disagree": 1}, "on_each_pair's_order": {"agree": 1, "disagree": 0}, "mean_difference": -1.42, "mean_absolute_difference_as_percent_of_the_mean_size": 122.9, "mean_absolute_difference_in_changes_between_members_as_percent_of_their_mean_size": 12.2}}}]}